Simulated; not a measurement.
{"formula": "La3PtGe3", "space_group": "C2/m", "property": "plasma frequency and Fermi velocity", "method": {"name": "r²SCAN", "program": "The DFT code and BoltzTraP2 26.3.1", "known_error": "In our tests on 28 metals, its plasma frequencies missed the measured ones by 13% in the median and were mostly too high, most of all in the magnets Fe and FeSn, at 1.7 and 2.6 times the measured."}, "notes": ["BoltzTraP2 interpolated the bands from 4075 irreducible k-points. The sums over the Fermi surface are at 300 K, without spin–orbit coupling. The plasma frequency is Drude's, unscreened. All electrons are taken to have one mean free path λ, which isn't calculated. Correlations that make electrons heavier are left out.", "These are the figures of the magnetic order that is given, and can change much with that order.", "The remaining notes are on the crystal's structure and ground state.", "r²SCAN can give a metal moments that are too large, or that the real one lacks, and can choose the wrong order."], "caution": "The crystal's structure or ground state is in some doubt; see the notes after the results.", "values": {"plasma_frequency_eV": 1.44, "rms_fermi_velocity_1e5_m_per_s": 2.44, "resistivity_times_mean_free_path_1e-16_ohm_m2": 65.7, "lowest_plasma_frequency_eV": 1.21, "highest_plasma_frequency_eV": 1.57, "resistivity_times_mean_free_path_along_best_axis_1e-16_ohm_m2": 56.8, "resistivity_times_mean_free_path_along_worst_axis_1e-16_ohm_m2": 87.8, "spin_polarisation_of_current_percent": -1}, "structure": {"cell": {"a": 11.296, "b": 4.462, "c": 15.265, "beta": 112.96}, "sites": [["La", "4i", 0.0863, 0, 0.3987], ["La", "4i", 0.1009, 0, 0.9243], ["La", "4i", 0.2664, 0, 0.2243], ["Pt", "4i", 0.2135, 0, 0.6318], ["Ge", "4i", 0.3836, 0, 0.4451], ["Ge", "4i", 0.3893, 0, 0.9257], ["Ge", "4i", 0.4429, 0, 0.7722]], "relaxed_in": "r²SCAN", "starting_structure": "a guess, made by putting other elements into a known structure and scaling its cell"}, "ground_state": {"method": "r²SCAN", "program": "dft", "energy_above_hull_meV_per_atom": 14, "magnetic_order": "ferromagnetic", "kind_of_order_is_decided_in_this_method": false}, "notes_on_the_results": {"notes": ["The plasma frequency is 1.57 eV along b, 1.50 at 13° from [101] and 1.21 at 5° from [10−1], with a root mean square of 1.44.", "The resistivity times λ is 56.8 × 10⁻¹⁶ Ω m² along b, 60.1 at 11° from [101] and 87.8 at 7° from [10−1], with a harmonic mean of 65.7.", "The mean plasma frequency is 1.01 eV for the majority spin and 1.02 eV for the minority spin, which add in squares. In these sums the two spins have 0.12 and 0.22 states per eV and atom, with root-mean-square velocities of 2.89 and 2.15 × 10⁵ m/s. With one relaxation time, the current's spin polarisation is 1%, in favour of the minority spin.", "The remaining notes are on the crystal's structure and ground state.", "The crystal's relaxation moved far from the starting structure.", "The magnetic order is undecided, since the lowest states are too close to rank with confidence."]}, "run_times": {"this_property": ["r²SCAN single point with band energies, 15 runs (14 atoms, 384 k-points, spin-polarised): from 63 s (bands at 64 k-points) to 2.3 min (bands at 481 k-points) on 16 vCPUs, summing to 26 min.", "BoltzTraP2, band interpolation and Boltzmann transport, 4 runs (14 atoms, 14 bands): from 3 s (64 irreducible k-points) to 9 s (1,256 irreducible k-points) on 4 vCPUs (Intel Xeon), summing to 20 s.", "BoltzTraP2, band interpolation and Boltzmann transport (14 atoms, 14 bands, 4,075 irreducible k-points): 45 s on 32 vCPUs (Intel Xeon).", "Together these used 7.2 vCPU-hours."]}}